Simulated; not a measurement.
{"series": "In clusters on Cu(100)", "what_changes": "the number of atoms", "about": "These values are gathered from the members' own records, and the series may have further members that aren't given here. A pair of members is compared in the methods that have both. The methods disagree on it if two put it in opposite orders, each by more than any stated margin, and it's otherwise too close to tell if one is within that margin. Signs are counted likewise. A percentage is null where the mean size is within the margin. Agreement between methods doesn't show that they're right.", "quantities": [{"quantity": "binding of the last atom, against a lone adatom, in eV", "methods_and_checks": ["Slab DFT in our DFT code, on the lowest flat and heaped clusters that a search with learned potentials and DFT found. Each semilocal method relaxed those, and any hybrid's or VASP's values are single points. A positive binding is a gain. One that breaks or much stretches a bond of the slab counts as reacted, and is used only where no other was found, or where most clusters react. A cluster is heaped if an atom sits on top of others, or stands over 1.2 Å above one and clearly further from the slab, so an upright one counts. Any other is called flat, and can be tilted, puckered or even three-dimensional. Either may be a saddle. This method missed our own marks against measurements. In r²SCAN+rVV10, dimers' binding on metals had a median error of 47% (0.09 eV; always guessing the measured median gives 34%), too strong in 6 of 14, with the right sign in 10 of 11 changes over 0.1 eV. Lone atoms' binding, nearly all on metals, had a median error of 26% (0.53 eV; always guessing the measured median gives 15%), too strong in 21 of 26, with the right sign in 48 of 62 changes over 0.1 eV. Whether the flat cluster of six is the lower gave the observed wetting in 50 of 59 pairs, and wrongly said 'wets' in 9 and 'does not wet' in 0, while guessing that metals alone are wetted gets 50. No nitride, silica or passivated face was among these. The search can miss a form's lowest cluster, and the slab, its mesh or a sheet's cell can be too small. A search of twice the effort from another seed, on 25 random pairs whose surface mostly stays intact, ended over 0.1 eV lower for 8 of 129 structures and as much higher for 1 (by at most 1.2 eV, or 11% of that one's binding against free atoms). It found 6 forms that the first hadn't, and missed 3. With a denser mesh (and a metal one layer thicker) or a wider sheet, the binding per atom of 12 clusters of four against free atoms moved by at most 0.09 eV (2%). Heaped less flat moved by at most 0.11 eV (10% of its mean size), but for one case whose new search missed the lowest heap, by 2.0 eV."], "members": [{"member": "2 atoms", "r²SCAN+rVV10": 0.03, "RPBE": -0.01, "PBEsol": 0.04}, {"member": "3 atoms", "r²SCAN+rVV10": 0.03, "RPBE": -0.03, "PBEsol": 0.03}, {"member": "4 atoms", "r²SCAN+rVV10": 0.1, "RPBE": -0.01, "PBEsol": 0.1}], "agreement": {"margin": 0.05, "all methods": {"on_each_member's_sign": {"agree": 0, "disagree": 0, "too_close_to_tell": 3}, "on_each_pair's_order": {"agree": 0, "disagree": 0, "too_close_to_tell": 3}}, "RPBE against r²SCAN+rVV10": {"on_each_member's_sign": {"agree": 0, "disagree": 0, "too_close_to_tell": 3}, "on_each_pair's_order": {"agree": 0, "disagree": 0, "too_close_to_tell": 3}, "mean_difference": -0.07, "mean_absolute_difference_as_percent_of_the_mean_size": 131.2, "mean_absolute_difference_in_changes_between_members_as_percent_of_their_mean_size": null}, "PBEsol against r²SCAN+rVV10": {"on_each_member's_sign": {"agree": 1, "disagree": 0, "too_close_to_tell": 2}, "on_each_pair's_order": {"agree": 2, "disagree": 0, "too_close_to_tell": 1}, "mean_difference": 0.00333, "mean_absolute_difference_as_percent_of_the_mean_size": 6.2, "mean_absolute_difference_in_changes_between_members_as_percent_of_their_mean_size": null}}}]}